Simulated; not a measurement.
{"material": "amorphous Al₆₇Ta₂₆Si₇ oxide", "family": "silicate, aluminate and oxynitride glasses", "design": {"Al": 67, "Mg": 0, "Sr": 0, "La": 0, "Y": 0, "Sc": 0, "Ta": 26, "Ti": 0, "nitrogen": 0}, "nominal_atomic_percent": {"Al": 23.97, "Ta": 9.3, "Si": 2.5, "O": 64.22}, "method": "One small cell of this glass, which a learned potential quenched from the melt. r²SCAN in the DFT code relaxed the atoms without spin, in a cell whose volume the potential had set, and HSE06 was run on the result. A gap lies between a cell's highest filled and lowest empty levels at Γ, so tail and defect states count. The formation energy is from the elements' crystals and O₂ and N₂ molecules, with no correction. The quench is many orders of magnitude faster than any real melt's, and the glass has no hydrogen or pores, so a deposited film may be denser or lighter. This composition may crystallise or unmix when it is really melted.", "check_against_measurements": "None of these values has been checked against measurements.", "atoms_in_the_cell": {"Al": 19, "O": 50, "Si": 2, "Ta": 7}, "shows_crystalline_order": false, "formation_energy_ev_per_atom": -3.058, "r2scan_gap_ev": 3.66, "hse06_gap_ev": 4.82, "relaxation": {"converged": true, "steps": 8, "energy_change_ev": -0.161, "largest_force_left_ev_per_angstrom": 0.046}, "structure_from_the_learned_potential": {"cubic_cell_side_angstrom": 9.991, "positions_angstrom": {"Al": [[9.7, 0.36, 3.432], [4.607, 8.557, 2.376], [1.613, 1.287, 1.73], [4.5, 2.094, 6.902], [3.907, 6.272, 0.212], [2.788, 0.187, 4.539], [9.348, 4.169, 8.012], [4.499, 7.862, 5.279], [4.709, 9.495, 9.725], [5.186, 4.466, 4.758], [1.554, 6.817, 5.93], [6.94, 1.907, 4.813], [7.401, 7.84, 3.819], [2.08, 2.713, 9.403], [9.538, 8.431, 1.389], [1.396, 9.829, 9.14], [3.07, 9.391, 7.125], [3.367, 4.447, 7.424], [6.539, 7.18, 0.826]], "O": [[3.688, 7.058, 2.059], [8.557, 1.141, 4.744], [0.107, 8.761, 9.515], [4.009, 8.985, 3.959], [7.244, 7.616, 7.709], [2.653, 8.21, 5.877], [1.106, 1.328, 9.932], [8.778, 4.908, 6.494], [2.207, 5.473, 6.753], [5.999, 0.021, 8.694], [3.491, 0.814, 6.079], [2.883, 1.239, 3.117], [6.859, 3.785, 4.923], [1.271, 0.062, 7.392], [2.992, 2.741, 7.922], [4.617, 0.089, 1.408], [4.391, 3.945, 3.25], [4.503, 6.134, 4.616], [7.82, 3.935, 8.949], [9.68, 2.491, 7.181], [4.4, 3.713, 6.102], [4.381, 5.053, 8.801], [0.717, 9.722, 1.997], [9.199, 3.994, 4.038], [2.951, 2.421, 0.973], [5.725, 2.793, 0.965], [0.238, 2.018, 2.692], [0.96, 0.319, 4.786], [8.076, 7.84, 0.391], [6.385, 8.459, 5.156], [1.796, 4.002, 3.456], [0.072, 4.312, 1.507], [0.398, 6.917, 1.54], [5.021, 7.794, 0.059], [6.24, 7.836, 2.471], [8.695, 8.852, 3.09], [2.736, 5.052, 1.225], [6.141, 1.19, 6.22], [5.484, 2.626, 8.278], [7.77, 6.208, 4.328], [0.117, 7.499, 6.766], [5.931, 5.54, 0.69], [9.521, 5.937, 8.912], [3.146, 9.608, 8.918], [2.323, 6.738, 9.461], [4.72, 8.546, 6.959], [8.518, 9.744, 7.185], [5.825, 1.62, 3.503], [1.729, 6.488, 4.176], [0.927, 3.991, 9.049]], "Si": [[8.23, 4.837, 5.007], [0.31, 3.651, 2.938]], "Ta": [[9.028, 7.651, 8.273], [4.518, 2.135, 2.273], [6.51, 9.349, 7.03], [2.968, 5.561, 3.165], [6.044, 3.926, 9.455], [9.825, 0.877, 6.381], [1.005, 5.651, 0.328]]}}, "structure_relaxed_by_dft": {"cubic_cell_side_angstrom": 9.991, "positions_angstrom": {"Al": [[9.703, 0.354, 3.432], [4.613, 8.513, 2.353], [1.608, 1.3, 1.743], [4.488, 2.106, 6.903], [3.959, 6.229, 0.243], [2.765, 0.109, 4.557], [9.328, 4.17, 8.043], [4.546, 7.856, 5.253], [4.681, 9.477, 9.729], [5.195, 4.462, 4.752], [1.563, 6.855, 5.89], [6.942, 1.91, 4.816], [7.404, 7.836, 3.824], [2.066, 2.731, 9.414], [9.511, 8.442, 1.376], [1.368, 9.867, 9.121], [3.073, 9.397, 7.123], [3.357, 4.464, 7.417], [6.542, 7.163, 0.824]], "O": [[3.702, 7.018, 2.057], [8.561, 1.159, 4.735], [0.109, 8.767, 9.492], [4.042, 8.969, 3.941], [7.257, 7.658, 7.724], [2.619, 8.298, 5.814], [1.09, 1.345, 9.941], [8.76, 4.919, 6.521], [2.266, 5.551, 6.729], [5.914, 0.032, 8.648], [3.491, 0.815, 6.08], [2.877, 1.2, 3.131], [6.87, 3.789, 4.931], [1.267, 0.098, 7.376], [2.99, 2.752, 7.935], [4.592, 0.076, 1.407], [4.416, 3.924, 3.24], [4.517, 6.122, 4.628], [7.814, 3.964, 9.004], [9.638, 2.493, 7.171], [4.396, 3.718, 6.094], [4.397, 5.018, 8.797], [0.708, 9.725, 1.989], [9.248, 4.007, 4.081], [2.939, 2.419, 0.993], [5.685, 2.744, 0.959], [0.239, 2.018, 2.716], [0.935, 0.293, 4.784], [8.064, 7.853, 0.376], [6.392, 8.43, 5.166], [1.827, 3.988, 3.503], [0.143, 4.32, 1.538], [0.365, 6.933, 1.498], [5.03, 7.804, 0.078], [6.25, 7.813, 2.473], [8.681, 8.863, 3.086], [2.734, 5.029, 1.248], [6.142, 1.172, 6.205], [5.518, 2.658, 8.238], [7.797, 6.212, 4.338], [0.113, 7.504, 6.735], [5.875, 5.542, 0.687], [9.51, 5.961, 8.916], [3.117, 9.592, 8.917], [2.364, 6.706, 9.508], [4.707, 8.52, 6.941], [8.505, 9.773, 7.188], [5.831, 1.622, 3.507], [1.765, 6.515, 4.139], [0.923, 4.018, 9.027]], "Si": [[8.244, 4.836, 5.021], [0.345, 3.647, 2.965]], "Ta": [[9.052, 7.652, 8.267], [4.502, 2.095, 2.279], [6.499, 9.344, 7.024], [2.982, 5.525, 3.168], [6.032, 3.906, 9.472], [9.798, 0.882, 6.376], [1.015, 5.661, 0.339]]}}, "run_times": ["a learned potential's quench at 7 K/ps in LAMMPS, 4 melts to a run, 4 runs (397 to 402 atoms): 3,402 to 3,437 s each on 4 vCPUs (AMD EPYC).", "a learned potential's quench of 6 small cells in LAMMPS (78 atoms): 294 s on 4 vCPUs (AMD EPYC).", "r²SCAN relaxation, 6 runs (78 to 79 atoms): 15 to 103 s each on 16 vCPUs (AMD EPYC).", "r²SCAN single point, 6 runs (78 to 79 atoms): 5 to 10 s each on 16 vCPUs (AMD EPYC, Intel Xeon).", "HSE06 single point, 6 runs (78 to 79 atoms): 15 to 30 s each on 16 vCPUs (AMD EPYC)."]}